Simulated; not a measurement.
{"formula": "Y4Pt3Sn", "space_group": "Pmm2", "property": "plasma frequency and Fermi velocity", "method": {"name": "r²SCAN", "program": "The DFT code and BoltzTraP2 26.3.1", "known_error": "In our tests on 28 metals, its plasma frequencies missed the measured ones by 13% in the median and were mostly too high, most of all in the magnets Fe and FeSn, at 1.7 and 2.6 times the measured."}, "notes": ["BoltzTraP2 interpolated the bands from 477 irreducible k-points. The sums over the Fermi surface are at 300 K, without spin–orbit coupling. The plasma frequency is Drude's, unscreened. All electrons are taken to have one mean free path λ, which isn't calculated. Correlations that make electrons heavier are left out."], "values": {"plasma_frequency_eV": 3.5, "rms_fermi_velocity_1e5_m_per_s": 3.92, "resistivity_times_mean_free_path_1e-16_ohm_m2": 17.3, "lowest_plasma_frequency_eV": 1.78, "highest_plasma_frequency_eV": 4.5, "resistivity_times_mean_free_path_along_best_axis_1e-16_ohm_m2": 10.2, "resistivity_times_mean_free_path_along_worst_axis_1e-16_ohm_m2": 59.5}, "structure": {"cell": {"a": 3.89, "b": 4.472, "c": 10.779}, "sites": [["Y", "1a", 0, 0, 0], ["Y", "1b", 0, 0.5, 0.3008], ["Y", "1c", 0.5, 0, 0.5095], ["Y", "1d", 0.5, 0.5, 0.7724], ["Pt", "1a", 0, 0, 0.7323], ["Pt", "1b", 0, 0.5, 0.5642], ["Pt", "1c", 0.5, 0, 0.2375], ["Sn", "1d", 0.5, 0.5, 0.0685]], "relaxed_in": "r²SCAN", "starting_structure": "a guess, made by putting other elements into a known structure and scaling its cell"}, "ground_state": {"method": "r²SCAN", "program": "dft", "energy_above_hull_meV_per_atom": 49, "magnetic_order": "none"}, "notes_on_the_results": {"notes": ["The plasma frequency is 4.50 eV along a, 3.63 along b and 1.78 along c, with a root mean square of 3.50. On their own k-mesh, these sums have 0.71 states per eV and atom at the Fermi level.", "The resistivity times λ is 10.2 × 10⁻¹⁶ Ω m² along a, 17.0 along b and 59.5 along c, with a harmonic mean of 17.3."]}, "run_times": {"this_property": ["r²SCAN single point with band energies (8 atoms, 240 k-points, bands at 80 k-points): 32 s on 4 vCPUs (AMD EPYC).", "r²SCAN single point with band energies, 4 runs (8 atoms, 240 k-points): from 12 s (bands at 195 k-points) to 20 s (bands at 320 k-points) on 16 vCPUs (AMD EPYC), summing to 68 s.", "BoltzTraP2, band interpolation and Boltzmann transport, 3 runs (8 atoms, 6 bands): from 4 s (80 irreducible k-points) to 5 s (477 irreducible k-points) on 4 vCPUs (Intel Xeon), summing to 13 s.", "Together these used 21 vCPU-minutes."]}}